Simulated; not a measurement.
{"film": "amorphous In–Ga–Zn oxide (In:Ga:Zn = 1:1:2)", "defect": "one added F", "series": "Added F atoms in amorphous In–Ga–Zn oxide (In:Ga:Zn = 1:1:2), from site to site", "method": "Plane-wave PAW DFT in our DFT code, at the one k-point (¼, ¼, ¼) and at the film's own fixed lattice. r²SCAN found the structures, with the middle of a smooth cutoff at 330 eV in the searches and then at 540 eV. HSE06, DD-PBE0 and HISS are single points at those structures, at 510 eV. DD-PBE0 has 1/ε∞ = 0.28 of exact exchange, by the film's calculated ε∞, and HISS is a double range-separated hybrid. An even number of electrons was relaxed without spin, and then tested for a lower magnetic state in r²SCAN, but not in the hybrids. \"HSE06, relaxed\" is no single point, but has each structure converged again in HSE06. At each charge DFT relaxed starting structures about the site. Where a first round of those gave a form of the wanted sort, with an even number of electrons, a learned potential proposed more. The lowest form of that sort was taken, which needn't be the lowest in the cell. Where hops were searched, it then settled, step by step, into any lower minimum that it reaches with its charge kept, either over less than 0.2 eV or, if that minimum is no hop away, by a way no higher than its lowest hop. The film wasn't annealed about it. Only the ion F⁻ was searched, between the film's atoms or in the place of an O that it pushes out. The first starts lay within about 3.5 Å of the chosen O, and were followed wherever they relaxed to. A hop moves the defect by over 1.5 Å, or changes which anions are bonded to each other. It keeps its charge all the way, and in r²SCAN has a barrier back of at least 0.15 eV. Ways on which the charge leaves for a band weren't aimed at, and don't count. A move of under 2.5 Å counts only if the ion both loses a metal and gains one. Changing places with an O was hardly searched. A hop may only cross the void that it's in, and leaving that can take several times as much, so the lowest doesn't show how mobile it is. A hop's barrier is r²SCAN's highest saddle over the start, with no zero-point energy or correction for images. Where it has several, those within 0.1 eV of that one were tested too, and some lower ones, as where its prefactor is large. Its rate adds the waiting time over any of them that lengthens the wait by a quarter or more in some method. An untested one may still be the slowest. A rate is along that one way, and counts no time in any minimum but the start. A hop's end may fall further. A single hop may be undone, so these aren't the activation energies of diffusion. Climbing-image nudged elastic bands (NEBs) ran towards the likeliest neighbouring minima. A saddle was sought at each hump, and any that converged was relaxed down both sides, until saddles, or NEBs with no hump, joined the two ends, or a few rounds had run. The lowest hops found are given, with each sort of end in turn. Rates are from harmonic transition-state theory with quantum modes and no thermal expansion, times Skodje and Truhlar's tunnelling factor for a parabolic barrier. A prefactor is one saddle's rate divided by exp(−barrier/kT), so it includes the zero-point energy, which the barrier leaves out. Every method's rate has r²SCAN's prefactor, in which any other mode within 15 cm⁻¹ of zero counts as 15. The modes are the whole cell's, at the lower cutoff. Structures and charges are r²SCAN's. A way that was still unjoined after a few rounds of NEBs was dropped, unless those put it under every joined hop, in which case more were run. In, Ga and Zn count as bonded to O, F or N within 2.65, 2.35 and 2.5 Å, and to Cl within 0.35 more. Two anions are bonded within 2.1 Å, or 2.3 with Cl. A metal's count of O leaves out an added O₂. Its bond to O is broken or made if it passes that length by 0.15 Å on both sides.", "film's_making": "The film is modelled by 8 cubic, periodic and stoichiometric cells of 162 atoms, with no surface and no hydrogen of their own. A learned potential cooled each from a melt, at 30 K/ps from 1,900 to 700 K, at no pressure. Most compositions were cooled more slowly, but those like this one then tend to crystallise. r²SCAN relaxed the cells to zero pressure, though a cube keeps a shear stress of about 1 GPa, and aged them: it put a vacancy (neutral, and +2) or a proton at each O, or a hydride beside each metal atom, relaxed, undid that and relaxed again, and kept any form that was over 0.04 eV lower with no O–O or metal–metal bond. A wider search can still find lower ones. A sputtered or ALD film isn't made so, and its structure may differ.", "known_errors": "At 14 sites of seven such defects in two compositions, r²SCAN's search was repeated with about twice the starts and paths. Two, of F and Cl in an O's place, found lower starts and hadn't ended. Of the others' 14 lowest barriers, eight stayed within 0.05 eV, and six fell, by 3 to 23%, so a lower hop is often missed. Converged again in cells four times as large, in r²SCAN at the lower cutoff, 13 barriers moved by 0.06 eV (root mean square; 4% of their mean), and one of them by about 20%. Another, which moves 26 atoms, didn't converge there. At the same structures, 94 r²SCAN barriers, none of them O₂'s, differed in VASP by 0.05 eV (root mean square; 4% of their mean), and the oxide ion's by 9%. Against the RPA at the same structures, 131 barriers of F, Cl, N₂ and the oxide ion differed by 8% in r²SCAN, 4% in HSE06, 5% in DD-PBE0 and 14% in HISS (root mean squares, over their mean of 1.3 eV). These defects' prefactors weren't tested, and nor was the harmonic approximation.", "lab_check": "We know of no measured barrier or rate that is surely this defect's, so these values are unchecked.", "cell": {"atoms": "In18 Ga18 Zn36 O90", "side_Å": 12.83, "film's_density_g/cm³": 5.67}, "site": "cell 5, site 81, an O that was chosen at random, apart from its cell's others", "charges": [{"charge": "−1", "start": {"it_is": "a fluoride ion", "its_anions": [{"atom": "F", "its_metals_(and_how_many_O_each_has)": "Zn at 2.10 Å (3 O), In at 2.20 Å (5 O), In at 2.44 Å (5 O)", "Bader_charge_e": -0.81}]}, "search": "21 relaxations at neighbouring places, 20 NEBs and 20 saddles, some of which may be the same", "hops": [{"hop": "F moves to another place", "its_move_Å": 3.95, "its_metals": {"kept": "Zn", "lost": "In2", "gained": "GaZn2"}, "saddles_on_the_way": 1, "film's_change": {"furthest_move": "F by 3.95 Å", "move_over_0.5_Å": "1 F and 1 Zn", "bonds_made": "1 Zn–O"}, "saddle": {"its_unstable_mode_moves_most": "F", "its_anions": [{"atom": "F", "its_metals_(and_how_many_O_each_has)": "Zn at 2.12 Å (4 O), Ga at 2.28 Å (4 O), Zn at 2.43 Å (4 O)", "Bader_charge_e": -0.82}], "atoms_within_3.5_Å_of_the_moving_F_xyz": "F 0.00 0.00 0.00; Zn -0.50 1.93 -0.72; Ga 0.69 -0.56 -2.10; Zn 0.01 0.59 2.35; O 1.32 -1.87 -0.84; Zn 2.33 -0.77 0.56; Zn -0.27 -2.52 -0.01; O -0.14 2.22 1.26; O -0.57 0.83 -2.35; O 1.78 -0.21 2.33; O -2.10 -2.20 0.25; O -0.89 -1.19 2.78; O 2.25 0.42 -2.44; O -1.67 -1.70 -2.48", "imaginary_wavenumber_cm⁻¹": 88}, "end": {"it_is": "a fluoride ion", "its_anions": [{"atom": "F", "its_metals_(and_how_many_O_each_has)": "Ga at 2.07 Å (4 O), Zn at 2.08 Å (4 O), Zn at 2.12 Å (4 O), Zn at 2.40 Å (4 O)", "Bader_charge_e": -0.81}]}, "end_over_the_start_eV": {"r²SCAN": 0.72, "HSE06": 0.78, "DD-PBE0": 0.77, "HISS": 0.81, "HSE06, relaxed": 0.77}, "barrier_eV": {"r²SCAN": 1.06, "HSE06": 1.16, "DD-PBE0": 1.18, "HISS": 1.29, "HSE06, relaxed": 1.16}, "barrier's_range_across_methods": {"eV": 0.23, "percent_of_their_mean": 20}, "zero-point_change_eV": -0.02, "rates": {"100 °C": {"prefactor_THz": 13.0, "log10_of_the_rate_per_second": {"r²SCAN": -1.2, "HSE06": -2.6, "DD-PBE0": -2.8, "HISS": -4.3, "HSE06, relaxed": -2.6}, "range_in_decades": 3.2}, "250 °C": {"prefactor_THz": 12.0, "log10_of_the_rate_per_second": {"r²SCAN": 2.9, "HSE06": 1.9, "DD-PBE0": 1.7, "HISS": 0.6, "HSE06, relaxed": 1.9}, "range_in_decades": 2.3}, "400 °C": {"prefactor_THz": 12.0, "log10_of_the_rate_per_second": {"r²SCAN": 5.1, "HSE06": 4.3, "DD-PBE0": 4.3, "HISS": 3.4, "HSE06, relaxed": 4.3}, "range_in_decades": 1.8}}}, {"hop": "F moves to another place", "its_move_Å": 3.69, "its_metals": {"kept": "none", "lost": "In2Zn", "gained": "InGa"}, "saddles_on_the_way": 1, "film's_change": {"furthest_move": "F by 3.69 Å", "move_over_0.5_Å": "1 F, 1 Zn, 1 Ga and 1 O", "bonds_broken": "1 Ga–O", "bonds_made": "1 Zn–O"}, "saddle": {"its_unstable_mode_moves_most": "F", "its_anions": [{"atom": "F", "its_metals_(and_how_many_O_each_has)": "In at 2.12 Å (5 O)", "Bader_charge_e": -0.79}], "atoms_within_3.5_Å_of_the_moving_F_xyz": "F 0.00 0.00 0.00; In -0.79 -1.77 0.85; Ga -1.17 1.34 1.74; O -0.85 -0.31 2.35; O -2.29 -1.53 -0.69; O 2.35 1.58 -0.29; O 0.04 -2.20 -2.20; Ga 2.56 1.27 1.53; O -0.26 2.93 1.42; O -2.95 1.20 0.96", "imaginary_wavenumber_cm⁻¹": 120}, "end": {"it_is": "a fluoride ion", "its_anions": [{"atom": "F", "its_metals_(and_how_many_O_each_has)": "Ga at 1.86 Å (3 O), In at 2.34 Å (5 O)", "Bader_charge_e": -0.78}]}, "end_over_the_start_eV": {"r²SCAN": 0.48, "HSE06": 0.49, "DD-PBE0": 0.51, "HISS": 0.57}, "barrier_eV": {"r²SCAN": 1.27, "HSE06": 1.32, "DD-PBE0": 1.34, "HISS": 1.42, "HSE06, relaxed": 1.32}, "barrier's_range_across_methods": {"eV": 0.15, "percent_of_their_mean": 11}, "zero-point_change_eV": -0.01, "rates": {"100 °C": {"prefactor_THz": 13.0, "log10_of_the_rate_per_second": {"r²SCAN": -4.0, "HSE06": -4.7, "DD-PBE0": -5.0, "HISS": -6.0, "HSE06, relaxed": -4.7}, "range_in_decades": 2.0}, "250 °C": {"prefactor_THz": 13.0, "log10_of_the_rate_per_second": {"r²SCAN": 0.9, "HSE06": 0.4, "DD-PBE0": 0.2, "HISS": -0.5, "HSE06, relaxed": 0.4}, "range_in_decades": 1.4}, "400 °C": {"prefactor_THz": 13.0, "log10_of_the_rate_per_second": {"r²SCAN": 3.6, "HSE06": 3.3, "DD-PBE0": 3.1, "HISS": 2.5, "HSE06, relaxed": 3.2}, "range_in_decades": 1.1}}, "notes": ["At the end, relaxing in HSE06 led to another structure, with a move of 0.6 Å, so that has no value."]}], "barriers_of_the_other_hops_that_were_found,_in_r²SCAN_at_the_lower_cutoff_eV": [1.27, 1.67, 2.07, 2.35]}], "note_on_the_runs": "A run of rough relaxations has up to four, with the time of all and the steps of the longest.", "run_times": ["rough r²SCAN relaxations of a search, in our DFT code, 6 runs (163 atoms): 129 to 1,214 s each on 4 vCPUs (AMD EPYC, Intel Xeon).", "rough r²SCAN bands, with their saddles and descents, in our DFT code, 20 runs (163 atoms): 175 to 7,920 s each on 4 vCPUs (AMD EPYC, Intel Xeon).", "r²SCAN saddle search and single point, in our DFT code, 2 runs (163 atoms): 436 to 442 s each on 8 vCPUs (Intel Xeon).", "single points in HSE06, DD-PBE0, HISS, with the search for lower states, in our DFT code, 4 runs (163 atoms): 44 to 85 s each on one H100.", "HSE06 saddle search and single point, in our DFT code, 2 runs (163 atoms): 25 to 28 s each on one H100.", "r²SCAN relaxation and single point, in our DFT code, 2 runs (163 atoms): 361 s each on 8 vCPUs (Intel Xeon).", "HSE06 relaxation and single point, in our DFT code, 2 runs (163 atoms): 25 to 26 s each on one H100.", "the whole cell's rough r²SCAN force constants, by finite differences, in our DFT code, 3 runs (163 atoms): 186 to 245 s each on one H100."]}